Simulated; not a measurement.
{"material": "P6/mmm YCu₅(10-10) on Amm2 BaTiO₃(100)", "family": "metals on semiconductors and insulators", "design": {"substrate": "BaTiO3 Amm2", "film": "YCu5", "fit": 1}, "method": "One abrupt interface between two stoichiometric slabs in vacuum, at 0 K, with the film strained to the substrate. Indices are on the axes of each space group's standard setting. Each crystal was relaxed beforehand in r²SCAN+rVV10 in VASP. The learned potential PET-MAD ranked its faces and endings, and with D3 chose the arrangement, and but for magnetic metals and some other magnets set the film's thinning and inner displacements and each slab's far face, which DFT holds as they are. r²SCAN+rVV10 in our DFT code (PAW, 480 eV, dipole correction) relaxed up to 6 Å on each side of the interface, and the same atoms of each slab alone, for up to three pairs of endings. The values are those of the pair with the highest work of separation less the cost of its two cuts, which is the potential's less what the bare slabs gain in DFT. Band edges are those of the unstrained bulk crystals in HSE06, plus any spin–orbit shift from r²SCAN in VASP, lined up by the atoms' potentials in each slab's middle, and followed to the interface along any field there.", "check_against_measurements": {"summary": "The barriers were compared with published measurements on 249 pairs, whatever face was measured and with a pair's two barriers related by its measured gap, and were 0.45 eV off for electrons and 0.53 for holes (root mean square), with the largest misses on wide gaps. Their differences between two substrates under one metal beat predicting none, though for electrons only narrowly without the gaps of over 5 eV, but those between two metals on one substrate didn't: they were 0.44 eV off against 0.38, though 70% of those measured at 0.2 eV or more had the right sign. The works were compared with those of 62 pairs, mostly from liquid drops on ceramics or glass and then raised by 28% (the median by which the solid metals' calculated surface energies exceed their liquids' measured surface tensions), and were 0.76 J/m² too high on average, most of all on nitrides, SiC and diamond, and their differences were worse than predicting none (1.04 against 0.54 J/m²). The dipole is unchecked. Where two metals' barriers were calculated to differ by 0.65 eV or more, the measured difference was typically a third of that, so a ranking of metals is the calculation's, and may not hold in real contacts. The 25 electron barriers that were calculated at 0.6 eV or less, with 1.5 eV or more for holes, were 0.5 eV too low on average. About a fifth of the library was added after this comparison: most of its magnets, ordered alloys and semimetals, every crystal of over 24 atoms, and those with Pr, Nd or a noble gas. Eleven electron barriers with those metals, seven of them Cr's, were then 0.77 eV off, or 0.43 without Cr on BN, which was 2.2 eV too low. Three more were stopped unfinished.", "properties": {"electron barrier": {"bar": "missed, with an error in a change of substrate of 0.63 eV, against a bar of 0.40 and 1.31 for predicting no change", "least_change_taken_as_resolved": "0.65 eV"}, "hole barrier": {"bar": "missed, with an error in a change of substrate of 0.80 eV, against a bar of 0.40 and 1.71 for predicting no change", "least_change_taken_as_resolved": "0.8 eV"}}, "failed": {"a barrier's change between two metals on one substrate": "an error of 0.44 eV, against a bar of 0.40 and 0.38 for predicting no change", "work of separation": "an error in a change of 1.04 J/m², against a bar of 0.45 and 0.54 for predicting no change"}}, "known_limit": "Against measurements of liquid metals on crystals with a gap, this method's works of separation did worse than predicting no change. They are those of ideal, clean faces, and can be many times the measured ones, above all on diamond, SiC and nitrides.", "warnings": ["Nothing tests how far the two crystals would react in time, or whether this interface could be grown. Other faces, endings or oxygen contents can give very different values."], "caution": "Some of these results are doubtful; see the notes after them.", "substrate": {"formula": "BaTiO3", "space_group": "Amm2", "lattice_lengths_A": [3.972, 5.668, 5.683], "face": "(100)", "cells_in_the_ending": 1, "outer_planes_before_relaxing": "TiO₂, BaO at 2.0 Å", "on_the_relaxed_bare_face": "each element's outermost atom lies at a depth of 0.0 Å for O, 0.1 Å for Ti and 1.9 Å for Ba", "hse06_gap_eV": 3.52, "r2scan_rvv10_gap_without_spin_orbit_coupling_eV": 2.44, "spin_orbit_coupling_included": true, "bare_ionisation_energy_eV": 7.51, "bare_electron_affinity_eV": 3.99}, "film": {"formula": "YCu5", "space_group": "P6/mmm", "lattice_lengths_A": [4.995, 4.995, 4.01], "face": "(10-10)", "cells_in_the_ending": 1, "outer_planes_before_relaxing": "YCu, Cu at 1.4 Å, Cu₂ at 2.2 Å, Cu at 2.9 Å", "on_the_relaxed_bare_face": "each element's outermost atom lies at a depth of 0.0 Å for Cu and 0.0 Å for Y", "note": "The lattice lengths are the unstrained crystal's, and the bare levels the strained film's.", "bare_work_function_eV": 3.4}, "fit": "4 cells of YCu₅(10-10) on 5 of BaTiO₃(100), with [0001] along [011], in 80.5 Å² and 197 atoms; the film is strained by +0.5% and +0.0% in the plane and −0.1% along its normal", "values": {"electron_barrier_eV": 0.2, "hole_barrier_eV": 3.31, "work_of_separation_J_per_m2": 2.54, "shortest_distance_across_A": 1.96, "interface_dipole_eV": -0.8}, "standard_errors": {"electron_barrier_eV": 0.2, "hole_barrier_eV": 0.2, "interface_dipole_eV": 0.2}, "definitions": {"electron_barrier_eV": "The substrate's conduction edge less the Fermi level.", "hole_barrier_eV": "The Fermi level less the substrate's valence edge.", "work_of_separation_J_per_m2": "The energy to part the interface into two relaxed slabs, with the film still strained.", "shortest_distance_across_A": "The shortest distance between an atom of the substrate and one of the film.", "interface_dipole_eV": "How far joining raises the film's levels against the substrate's, from where a common vacuum level puts them.", "standard_errors": "Rough allowances for tied endings, a field in a slab, charge in r²SCAN's bands or a semimetal's gap on the k-mesh. They aren't statistical, and leave out the method's own error."}, "search": ["the learned potential PET-MAD, with D3's dispersion, relaxed 32 placings of 4 pairs of endings, and has a work of separation of 2.80 J/m² for this one", "BaTiO₃ ends, before relaxing and in one cell of its face, in TiO₂, BaO at 2.0 Å", "YCu₅ ends, before relaxing and in one cell of its face, in YCu, Cu at 1.4 Å, Cu₂ at 2.2 Å, Cu at 2.9 Å"], "other_endings": ["in the same DFT with YCu₅ ending in Cu, Cu₂ at 0.7 Å, Cu at 1.4 Å, YCu at 2.9 Å, which ranks 1.28 J/m² behind: electron barrier 0.26 eV, hole barrier 3.25 eV, dipole +0.10 eV and work of separation 1.27 J/m², with a bare work function of 4.35 eV for YCu₅ and Cu–O nearest across (its joined cell's furthest atom, of Cu, moved 0.37 Å; less sure, for charge in r²SCAN's own bands)"], "bonding": "shortest distance across 1.96 Å (Cu–O, the film's atom first); contacts within 1.17 times their covalent radii and 0.7 Å of both atoms' shortest: Cu–O 1.2 per nm² at 1.96 Å, Y–O 19.9 per nm² at 2.28–2.56 Å, Cu–Ti 3.7 per nm² at 2.57–2.71 Å", "structure": {"cell_A": [[4.013, 0.0, 0.0], [0.053, 20.067, 0.0], [0.0, 0.0, 44.8]], "symbols": "Ba O Ti O O Ba O Ti O O Ba O Ti O O Ba O Ti O O Ba O Ti O O Ba O Ti O O Ba O Ti O O Ba O Ti O O Ba O Ti O O Ba O Ti O O Ba O Ti O O Ba O Ti O O Ba O Ti O O Ba O Ti O O Ba O Ti O O Ba O Ti O O Ba O Ti O O Ba O Ti O O Ba O Ti O O Ba O Ti O O Ba O Ti O O Ba O Ti O O Ba O Ti O O Ba O Ti O O Ba O Ti O O Cu Cu Cu Cu Y Cu Cu Cu Cu Cu Y Cu Cu Cu Cu Cu Y Cu Cu Cu Cu Cu Y Cu Cu Cu Cu Cu Y Cu Cu Cu Cu Cu Y Cu Cu Cu Cu Cu Y Cu Cu Cu Cu Cu Y Cu Cu Cu Cu Cu Y Cu Cu Cu Cu Cu Y Cu Cu Cu Cu Cu Y Cu Cu Cu Cu Cu Y Cu", "substrate_atoms": 125, "positions_from_the_learned_potential_A": [[0.06, 20.06, 6.74], [2.07, 2.06, 6.69], [1.98, 1.97, 8.59], [2.05, 0.07, 8.6], [0.07, 2.05, 8.6], [0.01, 0.0, 10.64], [2.07, 2.06, 10.63], [1.97, 1.97, 12.6], [2.06, 0.08, 12.6], [0.09, 2.06, 12.6], [0.01, 0.01, 14.58], [2.07, 2.06, 14.58], [1.97, 1.97, 16.57], [2.06, 0.08, 16.57], [0.09, 2.06, 16.57], [0.01, 0.01, 18.56], [2.07, 2.06, 18.56], [2.01, 2.0, 20.5], [2.05, 0.04, 20.57], [0.07, 2.04, 20.56], [0.03, 0.03, 22.46], [2.06, 2.04, 22.55], [2.05, 2.03, 24.52], [2.05, 0.01, 24.66], [0.05, 2.04, 24.63], [0.02, 4.01, 6.74], [2.08, 6.08, 6.69], [1.99, 5.99, 8.59], [2.06, 4.08, 8.6], [0.08, 6.06, 8.6], [0.02, 4.02, 10.64], [2.08, 6.08, 10.63], [1.98, 5.98, 12.6], [2.07, 4.09, 12.6], [0.1, 6.07, 12.6], [0.02, 4.02, 14.58], [2.08, 6.08, 14.58], [1.98, 5.98, 16.57], [2.07, 4.09, 16.57], [0.1, 6.07, 16.57], [0.02, 4.02, 18.56], [2.08, 6.08, 18.56], [2.02, 6.01, 20.49], [2.06, 4.09, 20.57], [0.08, 6.07, 20.56], [0.04, 4.03, 22.45], [2.07, 6.1, 22.58], [2.06, 6.04, 24.51], [2.06, 4.08, 24.65], [0.06, 6.11, 24.65], [0.03, 8.02, 6.74], [2.09, 10.09, 6.69], [2.01, 10.0, 8.59], [2.07, 8.1, 8.6], [0.09, 10.07, 8.6], [0.03, 8.03, 10.64], [2.09, 10.09, 10.63], [1.99, 9.99, 12.6], [2.08, 8.11, 12.6], [0.11, 10.08, 12.6], [0.03, 8.03, 14.58], [2.09, 10.09, 14.58], [1.99, 9.99, 16.57], [2.08, 8.11, 16.57], [0.11, 10.08, 16.57], [0.03, 8.03, 18.56], [2.09, 10.09, 18.56], [2.04, 10.06, 20.45], [2.07, 8.12, 20.57], [0.09, 10.09, 20.58], [0.05, 8.06, 22.43], [2.08, 10.08, 22.64], [2.07, 10.15, 24.46], [2.07, 8.13, 24.79], [0.07, 9.97, 24.69], [0.04, 12.04, 6.74], [2.1, 14.1, 6.69], [2.02, 14.01, 8.59], [2.08, 12.11, 8.6], [0.1, 14.09, 8.6], [0.04, 12.04, 10.64], [2.1, 14.1, 10.63], [2.0, 14.01, 12.6], [2.09, 12.12, 12.6], [0.12, 14.1, 12.6], [0.04, 12.05, 14.58], [2.1, 14.1, 14.58], [2.0, 14.01, 16.57], [2.09, 12.12, 16.57], [0.12, 14.1, 16.57], [0.04, 12.05, 18.56], [2.1, 14.1, 18.56], [2.04, 14.06, 20.46], [2.09, 12.09, 20.58], [0.1, 14.07, 20.57], [0.06, 12.08, 22.51], [2.09, 14.08, 22.62], [2.08, 14.02, 24.44], [2.08, 12.09, 24.66], [0.08, 14.2, 24.66], [0.05, 16.05, 6.74], [2.11, 18.12, 6.69], [2.03, 18.03, 8.59], [2.09, 16.12, 8.6], [0.11, 18.1, 8.6], [0.05, 16.06, 10.64], [2.11, 18.12, 10.63], [2.01, 18.02, 12.6], [2.1, 16.14, 12.6], [0.13, 18.11, 12.6], [0.05, 16.06, 14.58], [2.11, 18.12, 14.58], [2.01, 18.02, 16.57], [2.1, 16.14, 16.57], [0.13, 18.11, 16.57], [0.05, 16.06, 18.56], [2.11, 18.12, 18.56], [2.06, 18.08, 20.49], [2.09, 16.07, 20.57], [0.11, 18.09, 20.56], [0.07, 16.1, 22.44], [2.09, 18.06, 22.58], [2.09, 18.1, 24.53], [2.09, 16.03, 24.81], [0.09, 18.04, 24.65], [0.07, 9.69, 38.11], [2.08, 8.49, 37.42], [2.07, 5.88, 37.42], [0.07, 7.19, 36.93], [0.07, 9.7, 35.39], [2.07, 7.19, 35.36], [0.07, 7.19, 33.93], [2.07, 5.93, 33.23], [2.08, 8.44, 33.23], [0.06, 4.68, 32.51], [0.07, 7.3, 31.15], [2.08, 9.74, 30.95], [0.08, 9.65, 29.31], [2.08, 8.38, 28.72], [2.07, 6.06, 29.49], [0.07, 6.92, 28.41], [0.06, 8.12, 25.99], [2.07, 6.17, 27.22], [0.06, 4.68, 38.11], [2.06, 3.47, 37.42], [2.06, 0.87, 37.42], [0.05, 2.17, 36.93], [0.06, 4.68, 35.39], [2.06, 2.17, 35.36], [0.06, 2.17, 33.93], [2.06, 0.91, 33.23], [2.07, 3.42, 33.23], [0.1, 19.73, 32.51], [0.05, 2.18, 31.1], [2.07, 4.54, 31.17], [0.06, 4.68, 29.61], [2.07, 3.54, 28.93], [2.06, 0.9, 29.09], [0.05, 2.16, 28.36], [0.05, 4.09, 26.12], [2.06, 2.07, 27.09], [0.1, 19.73, 38.11], [2.1, 18.52, 37.42], [2.1, 15.92, 37.42], [0.09, 17.22, 36.93], [0.1, 19.73, 35.39], [2.1, 17.22, 35.36], [0.1, 17.22, 33.93], [2.1, 15.96, 33.23], [2.11, 18.47, 33.23], [0.09, 14.71, 32.51], [0.09, 17.13, 31.12], [2.11, 19.82, 31.2], [0.1, 19.75, 29.63], [2.1, 18.43, 29.38], [2.1, 16.02, 28.82], [0.09, 17.49, 28.38], [0.04, 0.0, 26.15], [2.1, 17.95, 27.16], [0.08, 14.71, 38.11], [2.09, 13.5, 37.42], [2.08, 10.9, 37.42], [0.08, 12.2, 36.93], [0.08, 14.71, 35.39], [2.09, 12.2, 35.36], [0.08, 12.2, 33.93], [2.09, 10.95, 33.23], [2.09, 13.46, 33.23], [0.08, 9.69, 32.51], [0.08, 12.19, 30.92], [2.1, 14.65, 30.96], [0.09, 14.74, 29.35], [2.09, 13.48, 28.69], [2.08, 10.94, 28.74], [0.08, 12.2, 28.05], [0.08, 16.03, 26.04], [2.09, 12.16, 26.62]], "relaxed_positions_A": [[0.06, 20.06, 6.74], [2.07, 2.06, 6.69], [1.98, 1.97, 8.59], [2.05, 0.07, 8.6], [0.07, 2.05, 8.6], [0.01, 0.0, 10.64], [2.07, 2.06, 10.63], [1.97, 1.97, 12.6], [2.06, 0.08, 12.6], [0.09, 2.06, 12.6], [0.01, 0.01, 14.58], [2.07, 2.06, 14.58], [1.97, 1.97, 16.57], [2.06, 0.08, 16.57], [0.09, 2.06, 16.57], [0.01, 0.01, 18.56], [2.07, 2.06, 18.56], [2.03, 2.03, 20.51], [2.04, 0.03, 20.57], [0.05, 2.04, 20.57], [0.03, 0.04, 22.45], [2.05, 2.04, 22.58], [2.05, 2.05, 24.53], [2.04, 0.0, 24.69], [0.04, 2.05, 24.66], [0.02, 4.01, 6.74], [2.08, 6.08, 6.69], [1.99, 5.99, 8.59], [2.06, 4.08, 8.6], [0.08, 6.06, 8.6], [0.02, 4.02, 10.64], [2.08, 6.08, 10.63], [1.98, 5.98, 12.6], [2.07, 4.09, 12.6], [0.1, 6.07, 12.6], [0.02, 4.02, 14.58], [2.08, 6.08, 14.58], [1.98, 5.98, 16.57], [2.07, 4.09, 16.57], [0.1, 6.07, 16.57], [0.02, 4.02, 18.56], [2.08, 6.08, 18.56], [2.04, 6.04, 20.5], [2.05, 4.07, 20.57], [0.06, 6.06, 20.57], [0.04, 4.04, 22.45], [2.06, 6.1, 22.59], [2.06, 6.06, 24.51], [2.05, 4.09, 24.67], [0.05, 6.12, 24.65], [0.03, 8.02, 6.74], [2.09, 10.09, 6.69], [2.01, 10.0, 8.59], [2.07, 8.1, 8.6], [0.09, 10.07, 8.6], [0.03, 8.03, 10.64], [2.09, 10.09, 10.63], [1.99, 9.99, 12.6], [2.08, 8.11, 12.6], [0.11, 10.08, 12.6], [0.03, 8.03, 14.58], [2.09, 10.09, 14.58], [1.99, 9.99, 16.57], [2.08, 8.11, 16.57], [0.11, 10.08, 16.57], [0.03, 8.03, 18.56], [2.09, 10.09, 18.56], [2.06, 10.07, 20.47], [2.06, 8.1, 20.56], [0.07, 10.09, 20.58], [0.05, 8.06, 22.42], [2.07, 10.08, 22.64], [2.07, 10.14, 24.47], [2.06, 8.13, 24.81], [0.06, 9.97, 24.69], [0.04, 12.04, 6.74], [2.1, 14.1, 6.69], [2.02, 14.01, 8.59], [2.08, 12.11, 8.6], [0.1, 14.09, 8.6], [0.04, 12.04, 10.64], [2.1, 14.1, 10.63], [2.0, 14.01, 12.6], [2.09, 12.12, 12.6], [0.12, 14.1, 12.6], [0.04, 12.05, 14.58], [2.1, 14.1, 14.58], [2.0, 14.01, 16.57], [2.09, 12.12, 16.57], [0.12, 14.1, 16.57], [0.04, 12.05, 18.56], [2.1, 14.1, 18.56], [2.07, 14.07, 20.47], [2.07, 12.08, 20.58], [0.08, 14.07, 20.58], [0.07, 12.08, 22.52], [2.08, 14.08, 22.64], [2.08, 14.03, 24.47], [2.08, 12.08, 24.67], [0.08, 14.2, 24.69], [0.05, 16.05, 6.74], [2.11, 18.12, 6.69], [2.03, 18.03, 8.59], [2.09, 16.12, 8.6], [0.11, 18.1, 8.6], [0.05, 16.06, 10.64], [2.11, 18.12, 10.63], [2.01, 18.02, 12.6], [2.1, 16.14, 12.6], [0.13, 18.11, 12.6], [0.05, 16.06, 14.58], [2.11, 18.12, 14.58], [2.01, 18.02, 16.57], [2.1, 16.14, 16.57], [0.13, 18.11, 16.57], [0.05, 16.06, 18.56], [2.11, 18.12, 18.56], [2.08, 18.09, 20.5], [2.08, 16.07, 20.56], [0.09, 18.09, 20.57], [0.08, 16.09, 22.43], [2.09, 18.05, 22.6], [2.09, 18.1, 24.53], [2.09, 16.02, 24.83], [0.09, 18.04, 24.65], [0.06, 9.67, 38.15], [2.07, 8.46, 37.46], [2.06, 5.86, 37.46], [0.06, 7.16, 36.98], [0.06, 9.67, 35.44], [2.07, 7.16, 35.41], [0.06, 7.16, 33.97], [2.07, 5.91, 33.28], [2.07, 8.42, 33.28], [0.06, 4.65, 32.56], [0.06, 7.25, 31.18], [2.08, 9.73, 31.0], [0.07, 9.65, 29.36], [2.07, 8.38, 28.77], [2.07, 6.04, 29.49], [0.06, 6.91, 28.43], [0.06, 8.11, 26.0], [2.06, 6.17, 27.22], [0.05, 4.65, 38.15], [2.06, 3.45, 37.46], [2.05, 0.84, 37.46], [0.05, 2.15, 36.98], [0.05, 4.65, 35.44], [2.06, 2.15, 35.41], [0.05, 2.15, 33.97], [2.05, 0.89, 33.28], [2.06, 3.4, 33.28], [0.1, 19.7, 32.56], [0.05, 2.15, 31.14], [2.06, 4.52, 31.2], [0.06, 4.65, 29.62], [2.06, 3.53, 28.94], [2.05, 0.84, 29.06], [0.05, 2.14, 28.39], [0.05, 4.13, 26.14], [2.05, 2.08, 27.09], [0.09, 19.7, 38.15], [2.1, 18.5, 37.46], [2.09, 15.89, 37.46], [0.09, 17.2, 36.98], [0.09, 19.7, 35.44], [2.09, 17.2, 35.41], [0.09, 17.2, 33.97], [2.09, 15.94, 33.28], [2.1, 18.45, 33.28], [0.08, 14.69, 32.56], [0.09, 17.12, 31.16], [2.1, 19.81, 31.22], [0.1, 19.73, 29.64], [2.1, 18.38, 29.42], [2.09, 15.98, 28.82], [0.09, 17.45, 28.41], [0.04, -0.0, 26.16], [2.09, 17.97, 27.18], [0.08, 14.69, 38.15], [2.08, 13.48, 37.46], [2.08, 10.88, 37.46], [0.07, 12.18, 36.98], [0.08, 14.69, 35.44], [2.08, 12.18, 35.41], [0.08, 12.18, 33.97], [2.08, 10.92, 33.28], [2.09, 13.43, 33.28], [0.07, 9.67, 32.56], [0.07, 12.18, 30.97], [2.09, 14.63, 31.01], [0.08, 14.71, 29.39], [2.09, 13.47, 28.69], [2.08, 10.92, 28.74], [0.08, 12.19, 28.06], [0.08, 16.04, 26.04], [2.08, 12.15, 26.63]], "largest_force_eV_per_A": 0.029}, "notes_on_the_results": {"warnings": ["The Fermi level has reached r²SCAN's own conduction band, whose carriers hold it back, so the barriers are less sure. The edges are read just behind the relaxed atoms.", "The joined cell has rearranged, moving an atom of Y in YCu₅ by 1.8 Å, and another search could end elsewhere."]}, "run_times": ["structure search with the learned potential PET-MAD and D3 (197 atoms): 619 s on 16 vCPUs (AMD EPYC).", "r²SCAN+rVV10 potentials and edges of a bulk crystal in our DFT code (5 atoms): 17 s on 16 vCPUs (Intel Xeon).", "HSE06 band edges of a bulk crystal in our DFT code (5 atoms): 19 s on 16 vCPUs (Intel Xeon).", "r²SCAN+rVV10 relaxation of a slab in our DFT code, 5 runs (72 to 197 atoms): 123 to 1,346 s each on 16 vCPUs (AMD EPYC, Intel Xeon).", "r²SCAN+rVV10 single point of a slab in our DFT code, 2 runs (197 atoms): 298 to 351 s each on 60 vCPUs (AMD EPYC).", "r²SCAN+rVV10 single point of a slab in our DFT code, 3 runs (72 to 125 atoms): 96 to 286 s each on 16 vCPUs (AMD EPYC, Intel Xeon)."]}